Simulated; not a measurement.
{"formula": "Zr4Mn3Ir", "space_group": "P2/m", "property": "Bader charges", "method": {"name": "r²SCAN, with Bader's analysis of the density", "program": "our DFT code", "known_error": "In our tests on over 100 crystals, our DFT code's and VASP's mean charges of an element differed by 0.01 e in the median, and by about 0.3 e at most, in perchlorates, where our DFT code's match a calculation with all the electrons."}, "notes": ["Sites are numbered by element in the order of the structure's list, and are given only where an element's atoms differ by 0.05 e or more.", "A Bader charge is not an oxidation state: in a salt it's usually smaller, and in an alloy it also counts how the atoms share the space.", "Our own script averages the atoms' charges, and gives any maximum of the density on a bond between two like atoms of a non-metal or metalloid to those atoms.", "Electrons between the atoms, as in an electride, count as an atom's unless the density has a maximum there.", "The values leave out spin–orbit coupling.", "The remaining notes are on the crystal's structure and ground state.", "r²SCAN can give a metal moments that are too large, or that the real one lacks, and can choose the wrong order.", "r²SCAN's large moments on Mn made several metals' volumes over 5% too large in our tests."], "caution": "The crystal's structure or ground state is in some doubt; see the notes after the results.", "values": {"mean_charges_e": {"Zr": 1.07, "Mn": -0.73, "Ir": -2.09}, "charges_of_unlike_sites_e": {"Zr1": 0.8, "Zr2": 1.3, "Zr3": 1.09, "Mn1": -0.65, "Mn2": -0.76}, "mean_basin_volumes_Å3": {"Zr": 16.2, "Mn": 18.9, "Ir": 25.7}}, "structure": {"cell": {"a": 4.874, "b": 3.146, "c": 9.664, "beta": 96.95}, "sites": [["Zr", "1a", 0, 0, 0], ["Zr", "1c", 0, 0, 0.5], ["Zr", "2m", 0.4488, 0, 0.2572], ["Mn", "1e", 0.5, 0.5, 0], ["Mn", "2n", 0.0783, 0.5, 0.7606], ["Ir", "1h", 0.5, 0.5, 0.5]], "relaxed_in": "r²SCAN", "starting_structure": "a guess, made by putting other elements into a known structure and scaling its cell"}, "ground_state": {"method": "r²SCAN", "program": "our DFT code", "energy_above_hull_meV_per_atom": 126, "magnetic_order": "antiferromagnetic"}, "notes_on_the_results": {"notes": ["The remaining notes are on the crystal's structure and ground state.", "The crystal's relaxation began in space group Pmmm with 8 atoms in the primitive cell, and didn't keep that symmetry.", "Against the structure on which the magnetic orders were first compared, the lowest one's relaxation strains the crystal by up to 8.2% and shifts atoms by up to 0.38 Å."]}, "run_times": {"this_property": ["Our DFT code, r²SCAN single point with Bader charges (16 atoms, 300 k-points, spin-polarised): 57 s on 16 vCPUs (AMD EPYC)."]}}